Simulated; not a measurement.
{"series": "On bare wurtzite ZnO(10-10), MCl₄ converts the oxide: one Zn atom leaves with Cl ligands, and the rest of the reagent stays", "what_changes": "the central atom M", "about": "These values are gathered from the members' own records, and the series may have further members that aren't given here. A pair of members is compared in the methods that have both. The methods disagree on it if two put it in opposite orders, each by more than any stated margin, and it's otherwise too close to tell if one is within that margin. Signs are counted likewise. A percentage is null where the mean size is within the margin. Agreement between methods doesn't show that they're right.", "quantities": [{"quantity": "the energy of the conversion, in eV", "methods_and_checks": ["A model of a step in thermal atomic layer etching. Materials and reagents are varied systematically, so this pair needn't be a known or workable etch. Each value is the energy of its equation's right side less the left, so a large positive one is a very unfavourable step. What isn't in square brackets is a gas. Each gas is the one written molecule, though some would condense or form dimers, as those of Al and Ga do strongly. A conversion counts from the free reagent and the bare surface, so it includes the binding of all that stays. The merely adsorbed reagent may lie far lower, so a negative value doesn't show that the oxide is etched. Plane-wave PAW DFT, with no zero-point terms. Learned potentials proposed the structures, r²SCAN+rVV10 converged them, and any other method is a single point on those. RPBE has no dispersion term, so can put a state that dispersion binds, as it does a large adsorbed molecule, far too high. This sort of step hasn't been checked against measurements on surfaces. With two or more ligands on the atom, one search alone can miss a far lower form. "], "members": [{"member": "Ge", "note": "[surface] + GeCl₄ → [converted surface, 2 Cl] + ZnCl₂.", "r²SCAN+rVV10": -1.72, "HSE06-D3(BJ)": -1.88, "rev-vdW-DF2": -1.62, "RPBE": -1.44, "ωB97M-V": -1.96}, {"member": "Hf", "note": "[surface] + HfCl₄ → [converted surface, 2 Cl] + ZnCl₂.", "r²SCAN+rVV10": -2.8, "HSE06-D3(BJ)": -3.0, "rev-vdW-DF2": -2.62, "RPBE": -2.18, "ωB97M-V": -3.15}, {"member": "Si", "note": "[surface] + SiCl₄ → [converted surface, 2 Cl] + ZnCl₂.", "r²SCAN+rVV10": -2.96, "HSE06-D3(BJ)": -3.2, "rev-vdW-DF2": -2.88, "RPBE": -2.72, "ωB97M-V": -3.31}, {"member": "Sn", "note": "[surface] + SnCl₄ → [converted surface, 2 Cl] + ZnCl₂.", "r²SCAN+rVV10": -1.67, "HSE06-D3(BJ)": -1.68, "rev-vdW-DF2": -1.53, "RPBE": -1.1, "ωB97M-V": -1.75}, {"member": "Ti", "note": "[surface] + TiCl₄ → [converted surface, 2 Cl] + ZnCl₂.", "r²SCAN+rVV10": -2.59, "HSE06-D3(BJ)": -2.88, "rev-vdW-DF2": -2.44, "RPBE": -2.15, "ωB97M-V": -2.93}, {"member": "Zr", "note": "[surface] + ZrCl₄ → [converted surface, 2 Cl] + ZnCl₂.", "r²SCAN+rVV10": -2.75, "HSE06-D3(BJ)": -3.01, "rev-vdW-DF2": -2.6, "RPBE": -2.15, "ωB97M-V": -3.14}], "agreement": {"margin": 0.03, "all methods but RPBE": {"on_each_member's_sign": {"agree": 6, "disagree": 0}, "on_each_pair's_order": {"agree": 14, "disagree": 0, "too_close_to_tell": 1}}, "all methods": {"on_each_member's_sign": {"agree": 6, "disagree": 0}, "on_each_pair's_order": {"agree": 12, "disagree": 0, "too_close_to_tell": 3}}, "HSE06-D3(BJ) against r²SCAN+rVV10": {"on_each_member's_sign": {"agree": 6, "disagree": 0}, "on_each_pair's_order": {"agree": 14, "disagree": 0, "too_close_to_tell": 1}, "mean_difference": -0.193, "mean_absolute_difference_as_percent_of_the_mean_size": 8.0, "mean_absolute_difference_in_changes_between_members_as_percent_of_their_mean_size": 17.7}, "rev-vdW-DF2 against r²SCAN+rVV10": {"on_each_member's_sign": {"agree": 6, "disagree": 0}, "on_each_pair's_order": {"agree": 14, "disagree": 0, "too_close_to_tell": 1}, "mean_difference": 0.133, "mean_absolute_difference_as_percent_of_the_mean_size": 5.5, "mean_absolute_difference_in_changes_between_members_as_percent_of_their_mean_size": 6.7}, "ωB97M-V against r²SCAN+rVV10": {"on_each_member's_sign": {"agree": 6, "disagree": 0}, "on_each_pair's_order": {"agree": 14, "disagree": 0, "too_close_to_tell": 1}, "mean_difference": -0.292, "mean_absolute_difference_as_percent_of_the_mean_size": 12.1, "mean_absolute_difference_in_changes_between_members_as_percent_of_their_mean_size": 19.2}, "RPBE against r²SCAN+rVV10": {"on_each_member's_sign": {"agree": 6, "disagree": 0}, "on_each_pair's_order": {"agree": 12, "disagree": 0, "too_close_to_tell": 3}, "mean_difference": 0.458, "mean_absolute_difference_as_percent_of_the_mean_size": 19.0, "mean_absolute_difference_in_changes_between_members_as_percent_of_their_mean_size": 30.4}}}]}